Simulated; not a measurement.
{"material": "R-3m LiPb(11-20) on R3m GeTe(11-20)", "family": "metals on semiconductors and insulators", "design": {"substrate": "GeTe", "film": "LiPb", "fit": 1}, "method": "One abrupt interface between two stoichiometric slabs in vacuum, at 0 K, with the film strained to the substrate. Indices are on the axes of each space group's standard setting. Each crystal was relaxed beforehand in r²SCAN+rVV10 in VASP. The learned potential PET-MAD ranked its faces and endings, and with D3 chose the arrangement, and but for magnetic metals and some other magnets set the film's thinning and inner displacements and each slab's far face, which DFT holds as they are. r²SCAN+rVV10 in our DFT code (PAW, 480 eV, dipole correction) relaxed up to 6 Å on each side of the interface, and the same atoms of each slab alone, for up to three pairs of endings. The values are those of the pair with the highest work of separation less the cost of its two cuts, which is the potential's less what the bare slabs gain in DFT. Band edges are those of the unstrained bulk crystals in HSE06, plus any spin–orbit shift, lined up by the atoms' potentials in each slab's middle, and followed to the interface along any field there. The spin–orbit shifts of GeTe are HSE06's own, on that build. They're how far the whole zone's edges move, against the mean potential, when the coupling is turned on.", "check_against_measurements": {"summary": "The barriers were compared with published measurements on 249 pairs, whatever face was measured and with a pair's two barriers related by its measured gap, and were 0.45 eV off for electrons and 0.53 for holes (root mean square), with the largest misses on wide gaps. Their differences between two substrates under one metal beat predicting none, though for electrons only narrowly without the gaps of over 5 eV, but those between two metals on one substrate didn't: they were 0.44 eV off against 0.38, though 70% of those measured at 0.2 eV or more had the right sign. The works were compared with those of 62 pairs, mostly from liquid drops on ceramics or glass and then raised by 28% (the median by which the solid metals' calculated surface energies exceed their liquids' measured surface tensions), and were 0.76 J/m² too high on average, most of all on nitrides, SiC and diamond, and their differences were worse than predicting none (1.04 against 0.54 J/m²). The dipole is unchecked. Where two metals' barriers were calculated to differ by 0.65 eV or more, the measured difference was typically a third of that, so a ranking of metals is the calculation's, and may not hold in real contacts. The 25 electron barriers that were calculated at 0.6 eV or less, with 1.5 eV or more for holes, were 0.5 eV too low on average. About a fifth of the library was added after this comparison: most of its magnets, ordered alloys and semimetals, every crystal of over 24 atoms, and those with Pr, Nd or a noble gas. Eleven electron barriers with those metals, seven of them Cr's, were then 0.77 eV off, or 0.43 without Cr on BN, which was 2.2 eV too low. Three more were stopped unfinished.", "properties": {"electron barrier": {"bar": "missed, with an error in a change of substrate of 0.63 eV, against a bar of 0.40 and 1.31 for predicting no change", "least_change_taken_as_resolved": "0.65 eV"}, "hole barrier": {"bar": "missed, with an error in a change of substrate of 0.80 eV, against a bar of 0.40 and 1.71 for predicting no change", "least_change_taken_as_resolved": "0.8 eV"}}, "failed": {"a barrier's change between two metals on one substrate": "an error of 0.44 eV, against a bar of 0.40 and 0.38 for predicting no change", "work of separation": "an error in a change of 1.04 J/m², against a bar of 0.45 and 0.54 for predicting no change"}}, "known_limit": "Against measurements of liquid metals on crystals with a gap, this method's works of separation did worse than predicting no change. They are those of ideal, clean faces, and can be many times the measured ones, above all on diamond, SiC and nitrides. Our DFT code often warns that a k-mesh, which is shifted off Γ, lacks the crystal's symmetry. For 107 bulk crystals with that warning, the HSE06 gaps were within 0.1 eV of VASP's. Its effect on the slabs is untested.", "warnings": ["Nothing tests how far the two crystals would react in time, or whether this interface could be grown. Other faces, endings or oxygen contents can give very different values."], "caution": "Some of these results are doubtful; see the notes after them.", "substrate": {"formula": "GeTe", "space_group": "R3m", "lattice_lengths_A": [4.177, 4.177, 10.751], "face": "(11-20)", "cells_in_the_ending": 1, "outer_planes_before_relaxing": "GeTe, GeTe at 2.1 Å", "on_the_relaxed_bare_face": "each element's outermost atom lies at a depth of 0.0 Å for Te and 0.2 Å for Ge", "hse06_gap_eV": 0.6, "r2scan_rvv10_gap_without_spin_orbit_coupling_eV": 0.55, "spin_orbit_coupling_included": true, "bare_ionisation_energy_eV": 4.68, "bare_electron_affinity_eV": 4.08}, "film": {"formula": "LiPb", "space_group": "R-3m", "lattice_lengths_A": [4.973, 4.973, 6.115], "face": "(11-20)", "cells_in_the_ending": 1, "outer_planes_before_relaxing": "LiPb, LiPb at 2.5 Å", "on_the_relaxed_bare_face": "each element's outermost atom lies at a depth of 0.0 Å for Li and 0.0 Å for Pb", "note": "The lattice lengths are the unstrained crystal's, and the bare levels the strained film's.", "bare_work_function_eV": 3.82}, "fit": "3 cells of LiPb(11-20) on 2 of GeTe(11-20), with [2-201] along [2-201], in 51.9 Å² and 74 atoms; the film is strained by +1.5% and −3.0% in the plane and +1.0% along its normal", "values": {"electron_barrier_eV": 0.39, "hole_barrier_eV": 0.21, "work_of_separation_J_per_m2": 0.72, "shortest_distance_across_A": 2.67, "interface_dipole_eV": -0.65}, "standard_errors": {}, "definitions": {"electron_barrier_eV": "The substrate's conduction edge less the Fermi level.", "hole_barrier_eV": "The Fermi level less the substrate's valence edge.", "work_of_separation_J_per_m2": "The energy to part the interface into two relaxed slabs, with the film still strained.", "shortest_distance_across_A": "The shortest distance between an atom of the substrate and one of the film.", "interface_dipole_eV": "How far joining raises the film's levels against the substrate's, from where a common vacuum level puts them."}, "search": ["the learned potential PET-MAD, with D3's dispersion, relaxed 32 placings, and has a work of separation of 0.79 J/m² for this one", "GeTe ends, before relaxing and in one cell of its face, in GeTe, GeTe at 2.1 Å", "LiPb ends, before relaxing and in one cell of its face, in LiPb, LiPb at 2.5 Å"], "other_endings": [], "bonding": "shortest distance across 2.67 Å (Li–Ge, the film's atom first); contacts within 1.17 times their covalent radii and 0.7 Å of both atoms' shortest: Li–Ge 1.9 per nm² at 2.67 Å, Li–Te 7.7 per nm² at 2.85–2.90 Å, Pb–Ge 1.9 per nm² at 2.99 Å", "structure": {"cell_A": [[0.281, 6.002, 0.0], [-8.639, 0.0, 0.0], [0.0, 0.0, 48.0]], "symbols": "Ge Te Ge Te Ge Te Ge Te Ge Te Ge Te Ge Te Ge Te Ge Te Ge Te Ge Te Ge Te Ge Te Ge Te Ge Te Ge Te Ge Te Ge Te Ge Te Ge Te Ge Te Ge Te Li Pb Li Pb Li Pb Li Pb Li Pb Li Pb Li Pb Li Pb Li Pb Li Pb Li Pb Li Pb Li Pb Li Pb Li Pb", "substrate_atoms": 44, "positions_from_the_learned_potential_A": [[-0.3, 0.07, 7.5], [-0.21, 2.76, 7.23], [-2.24, 2.94, 9.11], [-2.24, 5.78, 9.3], [-0.09, 0.08, 11.57], [-0.18, 2.79, 11.49], [-2.04, 2.99, 13.56], [-2.19, 5.79, 13.56], [0.26, 5.99, 15.65], [-0.17, 2.79, 15.65], [-2.04, 2.99, 17.73], [-2.19, 5.79, 17.73], [0.26, 5.99, 19.82], [-0.17, 2.79, 19.82], [-2.04, 2.99, 21.91], [-2.19, 5.79, 21.91], [0.25, 5.98, 24.03], [-0.16, 2.78, 24.01], [-2.16, 2.92, 26.09], [-2.16, 5.78, 26.16], [0.12, 5.87, 28.11], [-0.25, 2.65, 28.16], [-4.62, 0.07, 7.5], [-4.53, 2.76, 7.23], [-6.56, 2.94, 9.11], [-6.56, 5.78, 9.3], [-4.41, 0.08, 11.57], [-4.5, 2.79, 11.49], [-6.36, 2.99, 13.56], [-6.51, 5.79, 13.56], [-4.06, 5.99, 15.65], [-4.49, 2.79, 15.65], [-6.36, 2.99, 17.73], [-6.51, 5.79, 17.73], [-4.06, 5.99, 19.82], [-4.49, 2.79, 19.82], [-6.36, 2.99, 21.91], [-6.51, 5.79, 21.91], [-4.36, 0.0, 23.98], [-4.49, 2.81, 24.01], [-6.46, 2.98, 26.08], [-6.52, 5.77, 26.17], [-4.21, 0.24, 28.27], [-4.44, 2.93, 28.09], [-8.43, 1.21, 40.77], [-5.51, 2.21, 40.76], [-6.89, 3.21, 38.21], [-7.03, 0.21, 38.3], [-8.43, 1.2, 35.76], [-5.5, 2.2, 35.76], [-6.99, 3.11, 33.36], [-7.09, 0.12, 33.3], [-8.51, 1.35, 30.68], [-5.62, 1.89, 30.93], [-5.37, 5.21, 40.77], [-2.72, 0.21, 40.76], [-4.11, 1.21, 38.21], [-3.97, 4.21, 38.3], [-5.36, 5.2, 35.76], [-2.72, 0.2, 35.76], [-4.12, 1.06, 33.36], [-4.07, 4.08, 32.96], [-5.29, 4.86, 30.06], [-2.73, 0.09, 30.78], [-2.58, 3.21, 40.77], [-8.3, 4.21, 40.76], [-1.04, 5.21, 38.21], [-1.18, 2.21, 38.3], [-2.58, 3.2, 35.76], [-8.29, 4.2, 35.76], [-1.13, 5.14, 33.28], [-1.27, 2.17, 33.22], [-2.35, 3.08, 30.11], [-8.08, 4.4, 30.85]], "relaxed_positions_A": [[-0.3, 0.07, 7.5], [-0.21, 2.76, 7.23], [-2.24, 2.94, 9.11], [-2.24, 5.78, 9.3], [-0.09, 0.08, 11.57], [-0.18, 2.79, 11.49], [-2.04, 2.99, 13.56], [-2.19, 5.79, 13.56], [0.26, 5.99, 15.65], [-0.17, 2.79, 15.65], [-2.04, 2.99, 17.73], [-2.19, 5.79, 17.73], [0.26, 5.99, 19.82], [-0.17, 2.79, 19.82], [-2.04, 2.99, 21.91], [-2.19, 5.79, 21.91], [0.27, 6.01, 24.02], [-0.15, 2.8, 23.99], [-2.15, 2.94, 26.1], [-2.18, 5.79, 26.12], [0.13, 5.87, 28.09], [-0.26, 2.65, 28.15], [-4.62, 0.07, 7.5], [-4.53, 2.76, 7.23], [-6.56, 2.94, 9.11], [-6.56, 5.78, 9.3], [-4.41, 0.08, 11.57], [-4.5, 2.79, 11.49], [-6.36, 2.99, 13.56], [-6.51, 5.79, 13.56], [-4.06, 5.99, 15.65], [-4.49, 2.79, 15.65], [-6.36, 2.99, 17.73], [-6.51, 5.79, 17.73], [-4.06, 5.99, 19.82], [-4.49, 2.79, 19.82], [-6.36, 2.99, 21.91], [-6.51, 5.79, 21.91], [-4.36, -0.0, 23.97], [-4.47, 2.79, 23.99], [-6.43, 2.99, 26.03], [-6.5, 5.8, 26.15], [-4.23, 0.24, 28.24], [-4.42, 2.93, 28.03], [-8.5, 1.13, 40.87], [-5.58, 2.13, 40.85], [-6.96, 3.13, 38.3], [-7.1, 0.13, 38.4], [-8.5, 1.12, 35.85], [-5.57, 2.12, 35.85], [-6.97, 3.13, 33.45], [-7.06, 0.14, 33.32], [-8.52, 1.35, 30.66], [-5.65, 1.87, 30.98], [-5.44, 5.13, 40.87], [-2.79, 0.13, 40.85], [-4.18, 1.13, 38.3], [-4.04, 4.13, 38.4], [-5.43, 5.12, 35.85], [-2.79, 0.12, 35.85], [-4.12, 1.07, 33.44], [-4.06, 4.08, 32.9], [-5.34, 4.82, 30.02], [-2.74, 0.08, 30.82], [-2.65, 3.13, 40.87], [-8.37, 4.13, 40.85], [-1.11, 5.13, 38.3], [-1.25, 2.13, 38.4], [-2.65, 3.12, 35.85], [-8.36, 4.12, 35.85], [-1.12, 5.16, 33.39], [-1.25, 2.17, 33.24], [-2.38, 3.07, 30.07], [-8.12, 4.41, 30.94]], "largest_force_eV_per_A": 0.016}, "notes_on_the_results": {"warnings": ["The comparison with measurements had no search of the whole zone, and took every spin–orbit shift from r²SCAN, so it doesn't test how the edges of GeTe are found here."]}, "run_times": ["structure search with the learned potential PET-MAD and D3 (74 atoms): 97 s on 16 vCPUs (AMD EPYC).", "r²SCAN+rVV10 potentials and edges of a bulk crystal in our DFT code (2 atoms): 11 s on 16 vCPUs (AMD EPYC).", "HSE06 band edges of a bulk crystal in our DFT code (2 atoms): 11 s on 16 vCPUs (AMD EPYC).", "r²SCAN+rVV10 relaxation of a slab in our DFT code, 3 runs (30 to 74 atoms): 31 to 163 s each on 16 vCPUs (AMD EPYC, Intel Xeon).", "r²SCAN+rVV10 single point of a slab in our DFT code, 3 runs (30 to 74 atoms): 38 to 127 s each on 16 vCPUs (AMD EPYC).", "HSE06 band edges of GeTe, at listed points and over the zone, in our DFT code (2 atoms): 11 s on 16 vCPUs (AMD EPYC).", "HSE06 band edges of GeTe over the zone, without and with spin–orbit coupling, each started from r²SCAN, in our DFT code (2 atoms): 110 s on 16 vCPUs (Intel Xeon)."]}